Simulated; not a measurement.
{"material": "amorphous Si₈₆Ta₁₄ oxynitride with 7% N", "family": "silicate, aluminate and oxynitride glasses", "design": {"Al": 0, "Mg": 0, "Sr": 0, "La": 0, "Y": 0, "Sc": 0, "Ta": 14, "Ti": 0, "nitrogen": 7}, "nominal_atomic_percent": {"Si": 28.67, "Ta": 4.67, "O": 62.0, "N": 4.67}, "method": "One small cell of this glass, which a learned potential quenched from the melt. r²SCAN in the DFT code relaxed the atoms without spin, in a cell whose volume the potential had set, and HSE06 was run on the result. A gap lies between a cell's highest filled and lowest empty levels at Γ, so tail and defect states count. The formation energy is from the elements' crystals and O₂ and N₂ molecules, with no correction. The quench is many orders of magnitude faster than any real melt's, and the glass has no hydrogen or pores, so a deposited film may be denser or lighter. This composition may crystallise, unmix or lose nitrogen when it is really melted.", "check_against_measurements": "None of these values has been checked against measurements.", "atoms_in_the_cell": {"N": 3, "O": 49, "Si": 23, "Ta": 3}, "shows_crystalline_order": false, "formation_energy_ev_per_atom": -2.763, "r2scan_gap_ev": 3.689, "hse06_gap_ev": 4.758, "relaxation": {"converged": true, "steps": 9, "energy_change_ev": -0.116, "largest_force_left_ev_per_angstrom": 0.036}, "structure_from_the_learned_potential": {"cubic_cell_side_angstrom": 10.594, "positions_angstrom": {"N": [[3.287, 1.865, 3.318], [6.663, 5.847, 9.258], [1.019, 3.589, 2.101]], "O": [[8.699, 1.423, 8.664], [4.513, 6.49, 4.167], [1.848, 7.145, 9.035], [7.363, 1.047, 3.273], [4.98, 10.286, 1.989], [2.643, 9.074, 2.462], [8.593, 6.764, 7.48], [1.102, 0.758, 3.405], [10.463, 2.695, 10.274], [9.845, 7.621, 9.566], [7.292, 6.958, 3.564], [3.398, 10.354, 10.551], [5.649, 8.03, 0.401], [5.921, 10.517, 10.139], [0.523, 5.667, 0.346], [8.417, 1.431, 0.8], [3.663, 3.323, 5.772], [5.246, 4.012, 0.031], [4.004, 4.13, 8.284], [4.501, 7.425, 8.727], [3.459, 0.518, 5.744], [7.75, 4.531, 4.1], [7.428, 9.671, 1.484], [4.539, 10.29, 7.965], [2.535, 3.524, 10.362], [0.941, 8.173, 0.822], [1.424, 6.422, 2.673], [9.53, 5.569, 2.509], [7.418, 0.172, 5.978], [1.122, 3.002, 4.712], [9.277, 9.439, 7.748], [9.537, 10.468, 2.601], [7.141, 5.208, 1.454], [0.447, 8.703, 3.561], [7.907, 3.579, 10.051], [4.359, 1.88, 9.37], [2.929, 8.596, 6.967], [7.203, 8.358, 8.939], [7.464, 4.416, 6.869], [9.84, 4.29, 5.859], [1.543, 3.899, 7.143], [6.205, 6.59, 6.532], [3.079, 5.98, 6.906], [9.99, 10.438, 5.285], [5.092, 9.031, 5.52], [8.149, 2.372, 5.419], [1.803, 1.361, 1.008], [10.492, 1.877, 6.816], [5.564, 1.833, 4.936]], "Si": [[5.944, 7.428, 9.493], [1.365, 8.037, 2.398], [10.559, 10.24, 3.806], [8.751, 8.068, 8.458], [3.997, 9.768, 6.525], [8.883, 2.26, 10.063], [4.495, 0.294, 9.466], [8.292, 3.99, 5.533], [3.078, 7.263, 7.927], [1.261, 2.827, 0.538], [7.926, 5.596, 2.85], [8.171, 0.405, 2.01], [7.236, 5.852, 7.592], [5.952, 9.577, 0.869], [1.607, 2.374, 3.311], [6.768, 4.641, 10.528], [0.67, 7.13, 10.189], [0.457, 3.235, 6.159], [7.053, 1.285, 4.836], [3.944, 1.902, 4.943], [3.103, 4.331, 6.954], [4.027, 3.405, 9.717], [0.466, 5.272, 1.966]], "Ta": [[5.826, 7.359, 4.85], [9.085, 0.539, 6.915], [3.126, 0.206, 1.897]]}}, "structure_relaxed_by_dft": {"cubic_cell_side_angstrom": 10.594, "positions_angstrom": {"N": [[3.321, 1.869, 3.31], [6.678, 5.858, 9.261], [1.009, 3.599, 2.082]], "O": [[8.686, 1.428, 8.631], [4.463, 6.53, 4.277], [1.862, 7.15, 9.054], [7.396, 1.04, 3.298], [4.947, 10.224, 2.023], [2.619, 9.044, 2.468], [8.574, 6.79, 7.449], [1.148, 0.736, 3.389], [10.459, 2.651, 10.279], [9.85, 7.631, 9.526], [7.236, 6.911, 3.558], [3.384, 10.329, 10.58], [5.688, 8.008, 0.42], [5.903, 10.506, 10.181], [0.492, 5.68, 0.346], [8.341, 1.439, 0.76], [3.688, 3.348, 5.757], [5.243, 4.01, 0.021], [4.022, 4.102, 8.272], [4.517, 7.461, 8.74], [3.467, 0.544, 5.759], [7.772, 4.498, 4.116], [7.416, 9.664, 1.533], [4.525, 10.313, 7.991], [2.512, 3.545, 10.334], [0.91, 8.181, 0.818], [1.386, 6.432, 2.685], [9.508, 5.564, 2.505], [7.403, 0.162, 5.996], [1.174, 2.957, 4.694], [9.29, 9.451, 7.705], [9.586, 10.555, 2.499], [7.141, 5.17, 1.45], [0.383, 8.72, 3.529], [7.911, 3.586, 10.022], [4.338, 1.867, 9.447], [2.921, 8.617, 6.989], [7.21, 8.38, 8.928], [7.532, 4.416, 6.885], [9.885, 4.252, 5.818], [1.57, 3.89, 7.125], [6.169, 6.526, 6.546], [3.099, 5.986, 6.931], [9.921, 10.503, 5.204], [5.105, 9.049, 5.569], [8.171, 2.341, 5.484], [1.834, 1.405, 1.063], [10.54, 1.849, 6.816], [5.579, 1.836, 4.94]], "Si": [[5.966, 7.442, 9.497], [1.318, 8.037, 2.392], [10.545, 10.273, 3.749], [8.752, 8.087, 8.426], [3.997, 9.791, 6.543], [8.867, 2.254, 10.038], [4.482, 0.284, 9.497], [8.329, 3.969, 5.541], [3.085, 7.282, 7.94], [1.262, 2.836, 0.527], [7.906, 5.57, 2.857], [8.163, 0.424, 1.999], [7.242, 5.843, 7.588], [5.95, 9.557, 0.896], [1.644, 2.367, 3.27], [6.763, 4.634, 10.519], [0.661, 7.139, 10.179], [0.499, 3.204, 6.134], [7.059, 1.284, 4.853], [3.958, 1.919, 4.933], [3.123, 4.338, 6.951], [4.017, 3.406, 9.718], [0.444, 5.279, 1.964]], "Ta": [[5.823, 7.365, 4.887], [9.093, 0.558, 6.88], [3.11, 0.175, 1.898]]}}, "run_times": ["a learned potential's quench at 7 K/ps in LAMMPS, 4 melts to a run, 4 runs (399 to 402 atoms): 3,811 to 4,824 s each on 4 vCPUs (AMD EPYC).", "a learned potential's quench of 6 small cells in LAMMPS (81 atoms): 184 s on 4 vCPUs (AMD EPYC).", "r²SCAN relaxation, 6 runs (78 to 81 atoms): 47 to 98 s each on 16 vCPUs (Intel Xeon).", "r²SCAN single point, 6 runs (78 to 81 atoms): 8 to 25 s each on 16 vCPUs (Intel Xeon).", "HSE06 single point, 6 runs (78 to 81 atoms): 17 to 51 s each on 16 vCPUs (Intel Xeon)."]}